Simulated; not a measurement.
{"subject": "Diffusion of the Cu vacancy along the (101)[010] symmetric tilt boundary of CuAl2 (θ phase)", "series": ["Vacancies, alone or with a guest, diffusing along the (101)[010] symmetric tilt boundary of CuAl2 (θ phase), in which the moving element changes", "Diffusion of the Cu vacancy along grain boundaries of CuAl2 (θ phase), in which the boundary changes"], "method": "Plane-wave PAW r²SCAN, at a cutoff of 450 eV, with no spin–orbit coupling, zero-point energy, tunnelling or entropy. The periodic cell has 168 sites and one defect, 9.8 Å from its images. Its size is fixed, as are the atoms at its second boundary, 13.3 Å away. The perfect crystal's cell has 96 sites, and meshes that are about as dense. A learned potential proposed the defect's forms and the hops between them, some of several atoms at once, within about 4.5 Å of the boundary. An optimiser of ours then relaxed on r²SCAN's forces the forms that might be lowest, and the forms and saddles of the lowest routes, aiming at 0.03 eV/Å, on 4 k-points and with a Gaussian smearing of 0.25 eV. Those runs had no spin. Each relaxed hop was traced from end to end, in steps that move no atom by more than about 1 Å, so a short one may have no points but its ends and its top. No frequencies were calculated. Each energy is a single point on 23 k-points, with a search for lower electronic states, extrapolated from a smearing of 0.15 eV. There the program solves a few k-points and interpolates to the rest, and the search's trials take a coarser mesh. The other methods are such single points on r²SCAN's deciding structures, on 23 k-points, scaled to their own volume of CuAl2: PBEsol (360 eV, lengths × 1.0011) and RPBE (360 eV, lengths × 1.0199). Lengths, charges and moments are r²SCAN's. A route is a chain of hops that carries the defect on without end, at least partly along the named direction, and its migration barrier is its highest point over that defect's lowest form. Either element could hop into the vacancy, making antisites near it (up to three in the search's starts), so the defect is any such group that lacks one Cu atom, and it travels whole. Routes that need a second vacancy are left out. The clean boundary has the crystal's composition, and a strongly bound defect may mean that a real one doesn't. Each migration barrier counts from the lowest state in its own cell, so where the boundary binds the mover it can have a higher one than the crystal and still carry more.", "known_errors": "In random cases without a gap, a second search, twice as hard and on another potential, changed the easiest direction's value by 0.03 eV on average (2% of the mean value), and by over 0.1 eV in 4 of 32, and the other direction's by 0.02 eV on average (1% of the mean value), and by over 0.1 eV in 3 of 32. In tests, mostly of metals' grain boundaries, a new search in a cell of about twice the area changed the easiest direction's value by 0.15 eV on average (8% of the mean value), and by over 0.1 eV in 7 of 12, and the other direction's by 0.13 eV on average (6% of the mean value), and by over 0.1 eV in 3 of 11. One ordered boundary or interface at 0 K isn't a real one, which is more disordered and has many routes. ", "lab_check": "Too few measurements could be compared to pass or fail our migration barriers in conducting compounds. The mean error of r²SCAN was 1.56 eV for 3 loosely measured activation energies of guests in films of TiN (205% of their size, with all of ours too high). Such measurements disagree widely, and a film may have open gaps between its grains.", "clean_boundary": {"method": "r²SCAN", "crystal": "θ phase", "disorientation_deg": 77.37, "energy_J_m2": 0.232, "excess_volume_A": 0.16, "work_of_separation_J_m2": 2.21, "roomiest_hole_radius_A": 1.97, "roomiest_hole_radius_in_the_bulk_A": 1.85, "repeat_in_coincidence_cells": 1, "found_by": "A search of 2,770 trials on interatomic potentials, ranked by the learned PET-MAD, varied the grains' slide, the boundary's number of atoms and its repeat, at the crystal's composition. r²SCAN relaxed the lowest candidates, and this is the lowest of those that ended soundly, or the simplest that ties with it. Another form lies within 3% of its energy."}, "in_the_perfect_crystal": [{"defect": "the Cu vacancy", "searched": {"PET-MAD": {"starts": 156, "forms": 106, "paths": 34}, "r²SCAN": {"forms": 8, "paths": 1}}, "forms": [{"form": "A", "emptiest_Cu_site_before_it_was_emptied": {"neighbours_A": {"Cu": [2.4, 2.4], "Al": [2.56, 2.56, 2.56, 2.56, 2.56, 2.56, 2.56, 2.56]}, "next_atom_beyond_those_A": 4.24, "Voronoi_volume_A3": 12.1}, "nearest_atom_to_that_site_now_A": 2.33, "over_the_lowest_form_eV": {"r²SCAN": 0.0}}, {"form": "B", "antisites": ["Al on Cu, 2.6 Å from the empty site"], "element_of_the_empty_site": "Al", "emptiest_Al_site_before_it_was_emptied": {"neighbours_A": {"Cu": [2.56, 2.56, 2.56, 2.56], "Al": [2.7, 2.85, 2.85, 3.07, 3.07, 3.07, 3.07, 3.19, 3.19, 3.19, 3.19]}, "next_atom_beyond_those_A": 4.24, "Voronoi_volume_A3": 15.6}, "nearest_atom_to_that_site_now_A": 2.33, "over_the_lowest_form_eV": {"r²SCAN": 0.74}}, {"form": "C", "antisites": ["Al on Cu, 4.2 Å from the empty site"], "element_of_the_empty_site": "Al", "emptiest_Al_site_before_it_was_emptied": {"neighbours_A": {"Cu": [2.56, 2.56, 2.56, 2.56], "Al": [2.7, 2.85, 2.85, 3.07, 3.07, 3.07, 3.07, 3.19, 3.19, 3.19, 3.19]}, "next_atom_beyond_those_A": 4.24, "Voronoi_volume_A3": 15.6}, "nearest_atom_to_that_site_now_A": 2.5, "over_the_lowest_form_eV": {"r²SCAN": 1.03}}, {"form": "D", "antisites": ["Al on Cu, 2.6 Å from the empty site", "Al on Cu, 2.6 Å from the empty site", "Cu on Al, 2.9 Å from the empty site"], "element_of_the_empty_site": "Al", "emptiest_Al_site_before_it_was_emptied": {"neighbours_A": {"Cu": [2.56, 2.56, 2.56, 2.56], "Al": [2.7, 2.85, 2.85, 3.07, 3.07, 3.07, 3.07, 3.19, 3.19, 3.19, 3.19]}, "next_atom_beyond_those_A": 4.24, "Voronoi_volume_A3": 15.6}, "nearest_atom_to_that_site_now_A": 2.0, "over_the_lowest_form_eV": {"r²SCAN": 1.03}}, {"form": "E", "antisites": ["Al on Cu, 4.2 Å from the empty site", "Cu on Al, 2.6 Å from the empty site"], "element_of_the_empty_site": "Cu", "emptiest_Cu_site_before_it_was_emptied": {"neighbours_A": {"Cu": [2.4, 2.4], "Al": [2.56, 2.56, 2.56, 2.56, 2.56, 2.56, 2.56, 2.56]}, "next_atom_beyond_those_A": 4.24, "Voronoi_volume_A3": 12.1}, "nearest_atom_to_that_site_now_A": 2.33, "over_the_lowest_form_eV": {"r²SCAN": 1.11}}, {"form": "F", "antisites": ["Al on Cu, 4.2 Å from the empty site", "Cu on Al, 4.2 Å from the empty site"], "element_of_the_empty_site": "Cu", "emptiest_Cu_site_before_it_was_emptied": {"neighbours_A": {"Cu": [2.4, 2.4], "Al": [2.56, 2.56, 2.56, 2.56, 2.56, 2.56, 2.56, 2.56]}, "next_atom_beyond_those_A": 4.24, "Voronoi_volume_A3": 12.1}, "nearest_atom_to_that_site_now_A": 2.33, "over_the_lowest_form_eV": {"r²SCAN": 1.13}}], "main_hops": [{"hop": 1, "between_forms": ["A", "A"], "atoms_that_move_A": [["Cu", 2.26]], "Cu_at_the_top": {"neighbours_A": {"Al": [2.42, 2.42, 2.42, 2.42]}, "next_atom_beyond_those_A": 3.14, "Voronoi_volume_A3": 15.7, "Bader_charge_e": -1.63}, "top_over_its_two_ends_eV": {"r²SCAN": [0.84, 0.84]}, "top_over_the_lowest_form_eV": {"r²SCAN": 0.84}}], "lowest_route_in_any_direction": {"hops_in_a_repeat": 2, "repeat_A": 4.8, "highest_hop": 1, "migration_barrier_eV": {"r²SCAN": 0.84, "PBEsol": 0.78, "RPBE": 0.66}}}], "at_the_boundary": [{"defect": "the Cu vacancy", "searched": {"PET-MAD": {"starts": 787, "forms": 272, "paths": 833}, "r²SCAN": {"forms": 9, "paths": 5, "further_tops_looked_at": 9}}, "forms": [{"form": "A", "emptiest_Cu_site_before_it_was_emptied": {"height_A": 1.96, "neighbours_A": {"Al": [2.4, 2.5, 2.53, 2.56, 2.58, 2.59, 2.66, 2.72], "Cu": [2.41, 2.49]}, "next_atom_beyond_those_A": 3.91, "Voronoi_volume_A3": 12.4}, "nearest_atom_to_that_site_now_A": 2.15, "over_the_lowest_form_eV": {"r²SCAN": 0.0}}, {"form": "B", "emptiest_Cu_site_before_it_was_emptied": {"height_A": 3.81, "neighbours_A": {"Cu": [2.41, 2.41], "Al": [2.55, 2.55, 2.55, 2.56, 2.56, 2.57, 2.57, 2.58]}, "next_atom_beyond_those_A": 3.99, "Voronoi_volume_A3": 12.2}, "nearest_atom_to_that_site_now_A": 2.31, "over_the_lowest_form_eV": {"r²SCAN": 0.05}}, {"form": "C", "emptiest_Cu_site_before_it_was_emptied": {"height_A": 0.0, "neighbours_A": {"Al": [2.46, 2.48, 2.53, 2.56, 2.56, 2.64, 2.66, 2.66], "Cu": [2.49, 2.49]}, "next_atom_beyond_those_A": 4.18, "Voronoi_volume_A3": 12.6}, "nearest_atom_to_that_site_now_A": 2.34, "over_the_lowest_form_eV": {"r²SCAN": 0.1}}, {"form": "D", "antisites": ["Al on Cu, 2.4 Å from the empty site"], "element_of_the_empty_site": "Al", "emptiest_Al_site_before_it_was_emptied": {"height_A": 0.0, "neighbours_A": {"Cu": [2.4, 2.4, 2.46, 2.64], "Al": [2.68, 2.68, 2.9, 2.9, 2.98]}, "next_atom_beyond_those_A": 3.03, "Voronoi_volume_A3": 14.5}, "nearest_atom_to_that_site_now_A": 2.13, "over_the_lowest_form_eV": {"r²SCAN": 0.25}}, {"form": "E", "antisites": ["Al on Cu, 4.3 Å from the empty site"], "atoms_between_sites": ["Cu"], "element_of_the_empty_site": "Cu", "emptiest_Cu_site_before_it_was_emptied": {"height_A": 0.0, "neighbours_A": {"Al": [2.46, 2.48, 2.53, 2.56, 2.56, 2.64, 2.66, 2.66], "Cu": [2.49, 2.49]}, "next_atom_beyond_those_A": 4.18, "Voronoi_volume_A3": 12.6}, "nearest_atom_to_that_site_now_A": 2.29, "over_the_lowest_form_eV": {"r²SCAN": 0.4}}, {"form": "F", "antisites": ["Al on Cu, 2.5 Å from the empty site", "Cu on Al, 2.8 Å from the empty site"], "atoms_between_sites": ["Al"], "element_of_the_empty_site": "Al", "emptiest_Al_site_before_it_was_emptied": {"height_A": 3.5, "neighbours_A": {"Cu": [2.53, 2.54, 2.55, 2.55], "Al": [2.66, 2.83, 2.84, 3.08, 3.08, 3.09]}, "next_atom_beyond_those_A": 3.17, "Voronoi_volume_A3": 15.7}, "nearest_atom_to_that_site_now_A": 1.76, "over_the_lowest_form_eV": {"r²SCAN": 0.69}}, {"form": "G", "antisites": ["Al on Cu, 4.2 Å from the empty site", "Cu on Al, 2.5 Å from the empty site"], "element_of_the_empty_site": "Cu", "emptiest_Cu_site_before_it_was_emptied": {"height_A": 3.81, "neighbours_A": {"Cu": [2.41, 2.41], "Al": [2.55, 2.55, 2.55, 2.56, 2.56, 2.57, 2.57, 2.58]}, "next_atom_beyond_those_A": 3.99, "Voronoi_volume_A3": 12.2}, "nearest_atom_to_that_site_now_A": 1.97, "over_the_lowest_form_eV": {"r²SCAN": 0.82}}, {"form": "H", "antisites": ["Al on Cu, 4.2 Å from the empty site", "Cu on Al, 2.5 Å from the empty site"], "element_of_the_empty_site": "Cu", "emptiest_Cu_site_before_it_was_emptied": {"height_A": 1.96, "neighbours_A": {"Al": [2.4, 2.5, 2.53, 2.56, 2.58, 2.59, 2.66, 2.72], "Cu": [2.41, 2.49]}, "next_atom_beyond_those_A": 3.91, "Voronoi_volume_A3": 12.4}, "nearest_atom_to_that_site_now_A": 2.12, "over_the_lowest_form_eV": {"r²SCAN": 0.96}}], "main_hops": [{"hop": 1, "between_forms": ["A", "G"], "atoms_that_move_A": [["Al", 2.1], ["Cu", 1.94]], "Al_at_the_top": {"height_A": 2.02, "neighbours_A": {"Cu": [2.41, 2.57, 2.6], "Al": [2.59, 2.68, 2.76, 2.8, 2.86, 2.94]}, "next_atom_beyond_those_A": 3.24, "Voronoi_volume_A3": 15.8}, "top_over_its_two_ends_eV": {"r²SCAN": [0.93, 0.11]}, "top_over_the_lowest_form_eV": {"r²SCAN": 0.93}}, {"hop": 2, "between_forms": ["F", "H"], "atoms_that_move_A": [["Al", 1.57]], "Al_at_the_top": {"height_A": 2.95, "neighbours_A": {"Cu": [2.4, 2.59], "Al": [2.63, 2.74, 2.91, 2.91, 3.08, 3.08]}, "next_atom_beyond_those_A": 3.14, "Voronoi_volume_A3": 17.7}, "top_over_its_two_ends_eV": {"r²SCAN": [0.29, 0.02]}, "top_over_the_lowest_form_eV": {"r²SCAN": 0.98}}, {"hop": 3, "between_forms": ["F", "G"], "atoms_that_move_A": [["Al", 1.86], ["Cu", 1.11]], "Al_at_the_top": {"height_A": 3.5, "neighbours_A": {"Cu": [2.36, 2.6], "Al": [2.6, 2.74, 2.79, 2.84, 2.85, 3.07]}, "next_atom_beyond_those_A": 3.28, "Voronoi_volume_A3": 17.3}, "top_over_its_two_ends_eV": {"r²SCAN": [0.34, 0.21]}, "top_over_the_lowest_form_eV": {"r²SCAN": 1.03}}, {"hop": 4, "between_forms": ["B", "H"], "atoms_that_move_A": [["Al", 2.28], ["Cu", 2.1]], "Al_at_the_top": {"height_A": 3.53, "neighbours_A": {"Cu": [2.36, 2.51, 2.69], "Al": [2.59, 2.63, 2.66, 2.67, 2.85, 2.97, 2.98]}, "next_atom_beyond_those_A": 3.46, "Voronoi_volume_A3": 14.9}, "top_over_its_two_ends_eV": {"r²SCAN": [1.03, 0.12]}, "top_over_the_lowest_form_eV": {"r²SCAN": 1.08}}], "lowest_route_along_[010]": {"hops_in_a_repeat": 5, "repeat_A": {"[010]": 3.0, "[-101]": 3.84}, "highest_hop": 4, "migration_barrier_eV": {"r²SCAN": 1.08, "PBEsol": 1.09, "RPBE": 0.89}}, "lowest_route_along_[-101]": {"hops_in_a_repeat": 5, "repeat_A": {"[010]": 3.0, "[-101]": 3.84}, "highest_hop": 4, "migration_barrier_eV": {"r²SCAN": 1.08, "PBEsol": 1.09, "RPBE": 0.89}}}], "result": {"in the perfect crystal": {"migration_barrier_eV": {"r²SCAN": 0.84, "PBEsol": 0.78, "RPBE": 0.66}}, "along [010]": {"migration_barrier_eV": {"r²SCAN": 1.08, "PBEsol": 1.09, "RPBE": 0.89}}, "along [-101]": {"migration_barrier_eV": {"r²SCAN": 1.08, "PBEsol": 1.09, "RPBE": 0.89}}, "segregation_energy_eV_negative_if_bound": {"r²SCAN": -0.08, "PBEsol": -0.09, "RPBE": -0.09}, "easiest_top_over_the_lowest_state_in_the_perfect_crystal_eV": {"r²SCAN": 1.01, "PBEsol": 1.0, "RPBE": 0.81}, "easiest_direction_less_the_perfect_crystal_eV": {"r²SCAN": 0.25, "PBEsol": 0.3, "RPBE": 0.23}, "agreement": "The methods agree on the sign. In r²SCAN, PBEsol and RPBE the migration barrier is higher along the boundary. They span 0.07 eV, or 23% of the largest.", "with_the_segregation_energy_counted": {"about": "That difference plus the segregation energy is the change in the activation energy of the flux that this defect carries, while it's dilute and in equilibrium with the perfect crystal. A strongly bound one soon fills its sites, and then gains less. Another defect may carry more.", "easiest_direction_less_the_perfect_crystal_eV": {"r²SCAN": 0.17, "PBEsol": 0.22, "RPBE": 0.15}, "agreement": "The methods agree on the sign. In r²SCAN, PBEsol and RPBE that flux has a higher activation energy along the boundary. They span 0.07 eV, or 32% of the largest."}, "log10_rates": {"about": "The common logarithm of (kT/h) exp(−E/kT), per second, with that migration barrier as E. The prefactor is assumed, and entropies and correlation are left out, so it may be off by a few powers of ten. It's for a defect that is already there.", "at_100_C": {"easiest direction": {"r²SCAN": -1.7, "PBEsol": -1.8, "RPBE": 0.9, "spread": 2.7}, "perfect crystal": {"r²SCAN": 1.5, "PBEsol": 2.4, "RPBE": 4.0, "spread": 2.5}}, "at_400_C": {"easiest direction": {"r²SCAN": 5.1, "PBEsol": 5.0, "RPBE": 6.5, "spread": 1.5}, "perfect crystal": {"r²SCAN": 6.9, "PBEsol": 7.3, "RPBE": 8.2, "spread": 1.3}}}}, "structures": {"of": "the Cu vacancy, at the boundary, relaxed in r²SCAN", "cell_A": [[9.0021, -3.8423, 0.0], [6.0014, 7.6847, 0.0], [0.0, 0.0, 26.5595]], "boundary_at_z_A": 13.28, "symbols": "Al Al Al Al Al Al Al Al Al Al Al Al Al Al Al Al Cu Cu Cu Cu Cu Cu Cu Cu Cu Cu Cu Cu Al Al Al Al Al Al Al Al Al Al Al Al Al Al Al Al Al Al Al Al Al Al Al Al Al Al Al Al Al Al Al Al Al Al Al Al Al Al Al Al Al Al Al Al Al Al Al Al Al Al Al Al Al Al Al Al Al Al Al Al Al Al Al Al Al Al Al Al Al Al Al Al Al Al Al Al Al Al Al Al Al Al Al Al Al Al Al Al Al Al Al Al Al Al Al Al Cu Cu Cu Cu Cu Cu Cu Cu Cu Cu Cu Cu Cu Cu Cu Cu Cu Cu Cu Cu Cu Cu Cu Cu Cu Cu Cu Cu Cu Cu Cu Cu Cu Cu Cu Cu Cu Cu Cu Cu Cu Cu Cu", "lowest_form_A": [[1.08, 3.94, 0.0], [-2.0, 4.81, 0.0], [-0.94, 2.45, 1.57], [-0.94, 2.45, 24.99], [7.08, 3.94, 0.0], [4.01, 4.81, 0.0], [5.07, 2.45, 1.57], [5.07, 2.45, 24.99], [4.08, 7.78, 0.0], [1.0, 8.65, 0.0], [2.07, 6.29, 1.57], [2.07, 6.29, 24.99], [10.08, 7.78, 0.0], [7.01, 8.65, 0.0], [8.07, 6.29, 1.57], [8.07, 6.29, 24.99], [0.04, 6.2, 0.0], [-0.03, 0.06, 1.96], [-0.03, 0.06, 24.6], [6.04, 6.2, 0.0], [5.97, 0.06, 1.96], [5.97, 0.06, 24.6], [3.04, 10.04, 0.0], [2.97, 3.9, 1.96], [2.97, 3.9, 24.6], [9.04, 10.04, 0.0], [8.97, 3.9, 1.96], [8.97, 3.9, 24.6], [-0.9, 5.43, 2.37], [0.96, 3.92, 3.52], [-2.05, 3.08, 4.18], [-0.96, 5.43, 5.38], [2.04, 4.58, 6.05], [-2.05, 3.08, 7.25], [0.95, 2.23, 7.92], [2.03, 4.59, 9.12], [-0.97, 3.76, 9.78], [0.9, 2.25, 10.92], [0.97, 5.26, 11.69], [-1.05, 3.74, 13.3], [1.99, 2.9, 13.28], [0.92, 5.2, 14.83], [0.92, 2.25, 15.65], [-0.95, 3.77, 16.77], [2.05, 4.6, 17.45], [0.97, 2.25, 18.65], [-2.03, 3.1, 19.31], [2.05, 4.59, 20.5], [-0.96, 5.44, 21.18], [-2.04, 3.09, 22.38], [0.97, 3.93, 23.05], [-0.9, 5.43, 24.19], [5.1, 5.43, 2.37], [6.97, 3.92, 3.52], [3.95, 3.08, 4.18], [5.04, 5.43, 5.38], [8.05, 4.58, 6.06], [3.95, 3.08, 7.24], [6.96, 2.24, 7.94], [8.05, 4.54, 9.15], [5.03, 3.75, 9.76], [6.9, 2.22, 10.89], [7.02, 5.24, 11.71], [4.94, 3.74, 13.35], [8.13, 2.96, 13.09], [6.96, 5.22, 14.83], [6.97, 2.27, 15.52], [5.08, 3.73, 16.76], [8.06, 4.59, 17.44], [6.98, 2.25, 18.63], [3.97, 3.09, 19.31], [8.05, 4.58, 20.51], [5.05, 5.43, 21.18], [3.96, 3.09, 22.38], [6.97, 3.92, 23.05], [5.1, 5.43, 24.19], [2.1, 9.27, 2.37], [3.97, 7.76, 3.51], [0.95, 6.92, 4.18], [2.05, 9.27, 5.37], [5.05, 8.41, 6.06], [0.95, 6.92, 7.26], [3.94, 6.07, 7.93], [5.04, 8.43, 9.12], [1.98, 7.59, 9.78], [3.89, 6.09, 10.92], [3.92, 9.06, 11.73], [1.99, 7.6, 13.39], [5.05, 6.66, 13.28], [3.96, 9.08, 14.85], [3.91, 6.1, 15.64], [2.05, 7.61, 16.76], [5.06, 8.44, 17.45], [3.97, 6.09, 18.64], [0.97, 6.94, 19.3], [5.05, 8.43, 20.51], [2.05, 9.28, 21.19], [0.96, 6.93, 22.38], [3.97, 7.77, 23.05], [2.1, 9.27, 24.19], [8.1, 9.27, 2.37], [9.97, 7.76, 3.52], [6.96, 6.92, 4.18], [8.04, 9.26, 5.38], [11.05, 8.41, 6.05], [6.96, 6.92, 7.26], [9.95, 6.06, 7.92], [11.05, 8.41, 9.11], [8.05, 7.58, 9.81], [9.88, 5.99, 10.96], [9.96, 9.08, 11.73], [7.96, 7.58, 13.3], [11.01, 6.71, 13.28], [9.97, 9.09, 14.84], [9.92, 6.1, 15.64], [8.05, 7.6, 16.79], [11.06, 8.44, 17.44], [9.97, 6.09, 18.64], [6.97, 6.93, 19.32], [11.05, 8.43, 20.51], [8.05, 9.28, 21.19], [6.96, 6.93, 22.38], [9.97, 7.77, 23.05], [8.1, 9.27, 24.19], [-0.0, 1.58, 3.82], [-0.01, 3.08, 5.71], [-0.0, 4.59, 7.6], [0.0, 6.11, 9.54], [-0.02, 1.47, 13.29], [0.05, 7.62, 15.2], [0.01, 6.1, 17.07], [0.01, 4.6, 18.96], [0.0, 3.09, 20.85], [0.0, 1.59, 22.74], [6.0, 1.58, 3.82], [6.0, 3.08, 5.71], [6.0, 4.59, 7.58], [6.01, 6.07, 9.49], [6.02, 7.63, 11.33], [6.02, 1.5, 13.25], [6.05, 7.62, 15.24], [6.02, 6.08, 17.09], [6.02, 4.59, 18.97], [6.01, 3.09, 20.85], [6.0, 1.59, 22.74], [3.0, 5.43, 3.82], [2.99, 6.92, 5.7], [3.0, 8.42, 7.59], [2.98, 9.9, 9.49], [3.04, 11.45, 11.33], [2.98, 5.33, 13.28], [3.05, 11.48, 15.23], [3.02, 9.94, 17.09], [3.01, 8.44, 18.97], [3.0, 6.93, 20.85], [3.0, 5.43, 22.74], [9.0, 5.42, 3.82], [9.0, 6.92, 5.71], [9.01, 8.41, 7.6], [9.0, 9.92, 9.48], [9.06, 11.45, 11.34], [9.0, 5.31, 13.25], [9.05, 11.47, 15.24], [9.02, 9.93, 17.09], [9.02, 8.44, 18.98], [9.01, 6.93, 20.86], [9.0, 5.43, 22.74]], "top_of_the_easiest_route_A": [[1.08, 3.94, 0.0], [-2.0, 4.81, 0.0], [-0.94, 2.45, 1.57], [-0.94, 2.45, 24.99], [7.08, 3.94, 0.0], [4.01, 4.81, 0.0], [5.07, 2.45, 1.57], [5.07, 2.45, 24.99], [4.08, 7.78, 0.0], [1.0, 8.65, 0.0], [2.07, 6.29, 1.57], [2.07, 6.29, 24.99], [10.08, 7.78, 0.0], [7.01, 8.65, 0.0], [8.07, 6.29, 1.57], [8.07, 6.29, 24.99], [0.04, 6.2, 0.0], [-0.03, 0.06, 1.96], [-0.03, 0.06, 24.6], [6.04, 6.2, 0.0], [5.97, 0.06, 1.96], [5.97, 0.06, 24.6], [3.04, 10.04, 0.0], [2.97, 3.9, 1.96], [2.97, 3.9, 24.6], [9.04, 10.04, 0.0], [8.97, 3.9, 1.96], [8.97, 3.9, 24.6], [-0.9, 5.43, 2.37], [0.96, 3.92, 3.52], [-2.04, 3.08, 4.19], [-0.94, 5.44, 5.36], [2.02, 4.59, 6.07], [-2.06, 3.09, 7.25], [0.95, 2.24, 7.93], [2.02, 4.57, 9.19], [-0.87, 3.44, 9.76], [1.03, 2.16, 10.98], [1.04, 5.22, 11.87], [-1.06, 3.76, 13.29], [2.11, 2.8, 13.31], [0.94, 5.2, 14.82], [0.93, 2.25, 15.67], [-0.96, 3.75, 16.78], [2.06, 4.59, 17.46], [0.98, 2.24, 18.65], [-2.03, 3.08, 19.31], [2.06, 4.58, 20.51], [-0.95, 5.43, 21.18], [-2.04, 3.08, 22.38], [0.97, 3.92, 23.05], [-0.9, 5.43, 24.19], [5.1, 5.44, 2.37], [6.97, 3.93, 3.5], [3.94, 3.08, 4.17], [5.04, 5.44, 5.36], [8.04, 4.57, 6.05], [3.95, 3.1, 7.26], [6.88, 2.24, 7.77], [8.07, 4.66, 9.09], [5.24, 3.54, 9.89], [8.61, 2.14, 9.75], [7.02, 5.26, 11.74], [5.01, 3.73, 13.29], [7.86, 2.84, 13.05], [6.99, 5.24, 14.83], [6.95, 2.25, 15.57], [5.09, 3.73, 16.79], [8.07, 4.58, 17.41], [6.99, 2.25, 18.63], [3.98, 3.09, 19.33], [8.07, 4.58, 20.51], [5.05, 5.43, 21.18], [3.97, 3.08, 22.38], [6.97, 3.92, 23.05], [5.1, 5.43, 24.19], [2.1, 9.27, 2.37], [3.97, 7.76, 3.52], [0.96, 6.93, 4.18], [2.05, 9.27, 5.38], [5.04, 8.43, 6.05], [0.96, 6.93, 7.27], [3.92, 6.05, 7.93], [5.04, 8.38, 9.12], [2.09, 7.62, 9.79], [3.92, 6.07, 10.94], [3.98, 9.06, 11.7], [1.99, 7.57, 13.34], [5.01, 6.75, 13.3], [3.95, 9.05, 14.84], [3.94, 6.08, 15.67], [2.04, 7.59, 16.75], [5.07, 8.43, 17.46], [3.99, 6.08, 18.65], [0.97, 6.93, 19.3], [5.06, 8.42, 20.51], [2.05, 9.27, 21.18], [0.96, 6.93, 22.38], [3.97, 7.76, 23.05], [2.1, 9.27, 24.19], [8.09, 9.27, 2.37], [9.96, 7.76, 3.51], [6.96, 6.93, 4.18], [8.04, 9.28, 5.38], [11.03, 8.44, 6.04], [6.94, 6.91, 7.24], [9.99, 6.09, 7.92], [11.04, 8.4, 9.08], [8.05, 7.57, 9.76], [9.93, 6.09, 10.89], [10.03, 9.03, 11.7], [7.95, 7.57, 13.34], [11.16, 6.78, 13.11], [9.94, 9.03, 14.89], [9.96, 6.07, 15.53], [8.09, 7.57, 16.77], [11.08, 8.42, 17.46], [9.97, 6.07, 18.64], [6.97, 6.93, 19.32], [11.06, 8.42, 20.52], [8.05, 9.27, 21.19], [6.97, 6.93, 22.38], [9.97, 7.77, 23.05], [8.1, 9.27, 24.19], [-0.0, 1.59, 3.82], [-0.01, 3.09, 5.73], [-0.02, 4.64, 7.67], [0.17, 7.65, 11.34], [-0.0, 1.5, 13.29], [0.02, 7.58, 15.14], [0.02, 6.09, 17.06], [0.01, 4.59, 18.97], [0.01, 3.09, 20.85], [0.0, 1.59, 22.74], [6.0, 1.58, 3.81], [5.97, 3.11, 5.66], [5.98, 4.58, 7.6], [5.99, 6.02, 9.5], [6.08, 7.58, 11.34], [5.92, 1.44, 13.37], [6.06, 7.64, 15.26], [6.04, 6.08, 17.09], [6.03, 4.58, 18.98], [6.01, 3.08, 20.86], [6.01, 1.59, 22.74], [2.99, 5.43, 3.82], [3.0, 6.92, 5.71], [3.0, 8.42, 7.6], [3.01, 9.98, 9.54], [3.57, 12.53, 11.07], [3.04, 5.29, 13.33], [3.05, 11.43, 15.23], [3.02, 9.91, 17.08], [3.02, 8.43, 18.97], [3.01, 6.93, 20.85], [3.0, 5.43, 22.74], [9.0, 5.43, 3.82], [8.99, 6.92, 5.72], [8.98, 8.44, 7.58], [9.04, 9.92, 9.48], [9.13, 11.44, 11.35], [9.05, 5.35, 13.25], [9.06, 11.46, 15.28], [9.04, 9.92, 17.11], [9.02, 8.42, 18.98], [9.01, 6.92, 20.86], [9.01, 5.43, 22.74]]}, "run_times": ["search for forms and paths on the learned potential PET-MAD (167 atoms): 6,774 s on 16 vCPUs (Intel Xeon).", "r²SCAN relaxations of forms, paths and saddles in the DFT code, 22 runs (95 to 167 atoms): 101 to 1,218 s each on 8 vCPUs (AMD EPYC, Intel Xeon).", "search for forms and paths on the learned potential PET-MAD, 8 runs (95 to 167 atoms): 2 to 1,621 s each on 8 vCPUs (AMD EPYC).", "r²SCAN single point, with a search for lower electronic states, in the DFT code, 13 runs (167 to 168 atoms): 30 to 38 s each on one H200.", "PBEsol stresses of the perfect crystal, for its lattice, in the DFT code (6 atoms): 51 s on 16 vCPUs (AMD EPYC).", "PBEsol single point, with a search for lower electronic states, in the DFT code, 5 runs (167 to 168 atoms): 17 to 27 s each on one H200.", "RPBE stresses of the perfect crystal, for its lattice, in the DFT code (6 atoms): 49 s on 16 vCPUs (AMD EPYC).", "RPBE single point, with a search for lower electronic states, in the DFT code, 5 runs (167 to 168 atoms): 16 to 24 s each on one H200.", "r²SCAN single point, with a search for lower electronic states, in the DFT code, 8 runs (95 to 96 atoms): 247 to 474 s each on 8 vCPUs (AMD EPYC, Intel Xeon).", "PBEsol single point, with a search for lower electronic states, in the DFT code, 3 runs (95 to 96 atoms): 120 to 180 s each on 8 vCPUs (AMD EPYC).", "RPBE single point, with a search for lower electronic states, in the DFT code, 3 runs (95 to 96 atoms): 129 to 175 s each on 8 vCPUs (AMD EPYC)."]}